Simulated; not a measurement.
{"formula": "Y3Rh2Sn3", "space_group": "Cmcm", "property": "electric field gradients and quadrupole couplings", "method": {"name": "r²SCAN", "program": "dft", "known_error": "In our tests on 74 crystals, 83 quadrupole couplings of various elements lay typically 10% from the measured ones, and within 25% four times in five, though small ones can be far off."}, "notes": ["The gradients are for atoms at rest. Vzz is the tensor's principal value of largest size. A site's number counts its element's sites in the structure's order.", "Spin–orbit coupling is left out, which can move the gradients at and beside Sn. In our tests it moved some heavy elements' by next to nothing, and Bi's in Bi₂Se₃ by over half."], "caution": "Some of these results are doubtful; see the notes after them.", "values": {"sites": {"Y1": {"Vzz_1e21_V_per_m2": 3.95, "asymmetry": 0.3}, "Y2": {"Vzz_1e21_V_per_m2": -4.72, "asymmetry": 0.12}, "Rh": {"Vzz_1e21_V_per_m2": 7.57, "asymmetry": 0.15, "Vzz_axis": "towards a neighbouring Sn"}, "Sn1": {"Vzz_1e21_V_per_m2": 3.31, "asymmetry": 0.64}, "Sn2": {"Vzz_1e21_V_per_m2": 17.7, "asymmetry": 0.58}}}, "structure": {"cell": {"a": 4.533, "b": 10.836, "c": 15.025}, "sites": [["Y", "4c", 0, 0.1518, 0.25], ["Y", "8f", 0, 0.4255, 0.1106], ["Rh", "8f", 0, 0.2965, 0.6073], ["Sn", "4c", 0, 0.8554, 0.25], ["Sn", "8f", 0, 0.1331, 0.0349]], "relaxed_in": "r²SCAN", "starting_structure": "a guess, made by putting other elements into another crystal's structure, and relaxing or resizing it with learned potentials"}, "ground_state": {"method": "r²SCAN", "program": "dft", "energy_above_hull_meV_per_atom": 5, "magnetic_order": "none"}, "notes_on_the_results": {"notes": ["By Löwdin's projections, Rh's d orbitals hold 8.48 electrons, and dxy + dx²−y² − (dxz + dyz)/2 − dz² is −0.02, with z along the axis of Vzz. These counts move charge from anions to cations, so they compare only between sites with like neighbours, and to about 0.03 electron. A positive imbalance makes Vzz more positive, but uneven p orbitals, which aren't counted, often outweigh it.", "At Y1, Y2, Sn1 and Sn2, a coarser mesh of k-points may change the gradient by up to a quarter, or by 0.04 × 10²¹ V/m² where it is small."]}, "run_times": {"this_property": ["r²SCAN single point with electric field gradients, 2 runs (16 atoms): 16 s (288 k-points) and 21 s (480 k-points) on 16 vCPUs (AMD EPYC).", "r²SCAN single point (16 atoms, 288 k-points): 20 s on 16 vCPUs (AMD EPYC).", "Together these used 15 vCPU-minutes."]}}